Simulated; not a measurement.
{"series": "Diffusion of Ga along grain boundaries of Rh (fcc)", "what_changes": "the boundary", "about": "These values are gathered from the members' own records, and the series may have further members that aren't given here. A pair of members is compared in the methods that have both. The methods disagree on it if two put it in opposite orders, each by more than any stated margin, and it's otherwise too close to tell if one is within that margin. Signs are counted likewise. A percentage is null where the mean size is within the margin. Agreement between methods doesn't show that they're right.", "quantities": [{"quantity": "activation energy in the easiest direction, in eV", "methods_and_checks": ["r²SCAN forms and saddles in the DFT code, from a learned potential's search, with the other methods as single points on those structures, scaled to their own lattices. They're at 0 K, with one defect in a small periodic cell. Each activation energy counts from the lowest state in its own cell, so a boundary that binds the mover can have a higher one than the crystal and still carry more. H, B, C, N and O were made to travel only as interstitials. This sort missed its lab check, of activation energies in metals. Differences between guests in one metal were off by 0.41 eV, or 148% of their measured size. Differences between metals' self-diffusion were off by 0.50 eV, or 54% of their measured size. Most guests' measurements are of the triple product, which includes segregation, and were compared with the route's top over the guest in the perfect crystal. The median of three of our higher-energy boundaries stood for a polycrystal. Each was taken in its easiest direction, though a real polycrystal needs the harder ones too."], "members": [{"member": "Σ11 (113)[1-10] symmetric tilt boundary", "r²SCAN": 2.34, "PBEsol": 2.58, "RPBE": 2.15}, {"member": "Σ5 (210)[001] symmetric tilt boundary", "r²SCAN": 1.79, "PBEsol": 1.95, "RPBE": 1.68}, {"member": "Σ5 (310)[001] symmetric tilt boundary", "r²SCAN": 1.39, "PBEsol": 1.47, "RPBE": 1.26}], "agreement": {"margin": 0.05, "all methods": {"on_each_member's_sign": {"agree": 3, "disagree": 0}, "on_each_pair's_order": {"agree": 3, "disagree": 0}}, "PBEsol against r²SCAN": {"on_each_member's_sign": {"agree": 3, "disagree": 0}, "on_each_pair's_order": {"agree": 3, "disagree": 0}, "mean_difference": 0.16, "mean_absolute_difference_as_percent_of_the_mean_size": 8.7, "mean_absolute_difference_in_changes_between_members_as_percent_of_their_mean_size": 16.8}, "RPBE against r²SCAN": {"on_each_member's_sign": {"agree": 3, "disagree": 0}, "on_each_pair's_order": {"agree": 3, "disagree": 0}, "mean_difference": -0.143, "mean_absolute_difference_as_percent_of_the_mean_size": 7.8, "mean_absolute_difference_in_changes_between_members_as_percent_of_their_mean_size": 8.4}}}, {"quantity": "segregation energy of the lowest state, in eV (negative where it's bound)", "methods_and_checks": ["r²SCAN forms and saddles in the DFT code, from a learned potential's search, with the other methods as single points on those structures, scaled to their own lattices. They're at 0 K, with one defect in a small periodic cell. Each activation energy counts from the lowest state in its own cell, so a boundary that binds the mover can have a higher one than the crystal and still carry more. H, B, C, N and O were made to travel only as interstitials. This sort missed its lab check, of activation energies in metals. Differences between guests in one metal were off by 0.41 eV, or 148% of their measured size. Differences between metals' self-diffusion were off by 0.50 eV, or 54% of their measured size. Most guests' measurements are of the triple product, which includes segregation, and were compared with the route's top over the guest in the perfect crystal. The median of three of our higher-energy boundaries stood for a polycrystal. Each was taken in its easiest direction, though a real polycrystal needs the harder ones too."], "members": [{"member": "Σ11 (113)[1-10] symmetric tilt boundary", "r²SCAN": -0.17, "PBEsol": -0.2, "RPBE": -0.17}, {"member": "Σ5 (210)[001] symmetric tilt boundary", "r²SCAN": -0.46, "PBEsol": -0.52, "RPBE": -0.43}, {"member": "Σ5 (310)[001] symmetric tilt boundary", "r²SCAN": -0.3, "PBEsol": -0.35, "RPBE": -0.28}], "agreement": {"margin": 0.05, "all methods": {"on_each_member's_sign": {"agree": 3, "disagree": 0}, "on_each_pair's_order": {"agree": 3, "disagree": 0}}, "PBEsol against r²SCAN": {"on_each_member's_sign": {"agree": 3, "disagree": 0}, "on_each_pair's_order": {"agree": 3, "disagree": 0}, "mean_difference": -0.0467, "mean_absolute_difference_as_percent_of_the_mean_size": 15.1, "mean_absolute_difference_in_changes_between_members_as_percent_of_their_mean_size": 10.3}, "RPBE against r²SCAN": {"on_each_member's_sign": {"agree": 3, "disagree": 0}, "on_each_pair's_order": {"agree": 3, "disagree": 0}, "mean_difference": 0.0167, "mean_absolute_difference_as_percent_of_the_mean_size": 5.4, "mean_absolute_difference_in_changes_between_members_as_percent_of_their_mean_size": 10.3}}}, {"quantity": "activation energy in the easiest direction less the perfect crystal's, in eV", "methods_and_checks": ["r²SCAN forms and saddles in the DFT code, from a learned potential's search, with the other methods as single points on those structures, scaled to their own lattices. They're at 0 K, with one defect in a small periodic cell. Each activation energy counts from the lowest state in its own cell, so a boundary that binds the mover can have a higher one than the crystal and still carry more. H, B, C, N and O were made to travel only as interstitials. This sort missed its lab check, of activation energies in metals. Differences between guests in one metal were off by 0.41 eV, or 148% of their measured size. Differences between metals' self-diffusion were off by 0.50 eV, or 54% of their measured size. Most guests' measurements are of the triple product, which includes segregation, and were compared with the route's top over the guest in the perfect crystal. The median of three of our higher-energy boundaries stood for a polycrystal. Each was taken in its easiest direction, though a real polycrystal needs the harder ones too."], "members": [{"member": "Σ11 (113)[1-10] symmetric tilt boundary", "r²SCAN": -1.03, "PBEsol": -1.13, "RPBE": -0.98}, {"member": "Σ5 (210)[001] symmetric tilt boundary", "r²SCAN": -1.58, "PBEsol": -1.76, "RPBE": -1.46}, {"member": "Σ5 (310)[001] symmetric tilt boundary", "r²SCAN": -1.98, "PBEsol": -2.24, "RPBE": -1.87}], "agreement": {"margin": 0.05, "all methods": {"on_each_member's_sign": {"agree": 3, "disagree": 0}, "on_each_pair's_order": {"agree": 3, "disagree": 0}}, "PBEsol against r²SCAN": {"on_each_member's_sign": {"agree": 3, "disagree": 0}, "on_each_pair's_order": {"agree": 3, "disagree": 0}, "mean_difference": -0.18, "mean_absolute_difference_as_percent_of_the_mean_size": 11.8, "mean_absolute_difference_in_changes_between_members_as_percent_of_their_mean_size": 16.8}, "RPBE against r²SCAN": {"on_each_member's_sign": {"agree": 3, "disagree": 0}, "on_each_pair's_order": {"agree": 3, "disagree": 0}, "mean_difference": 0.0933, "mean_absolute_difference_as_percent_of_the_mean_size": 6.1, "mean_absolute_difference_in_changes_between_members_as_percent_of_their_mean_size": 7.4}}}, {"quantity": "activation energy of that mover's dilute flux in the easiest direction less the perfect crystal's, in eV (with the segregation energy counted)", "methods_and_checks": ["r²SCAN forms and saddles in the DFT code, from a learned potential's search, with the other methods as single points on those structures, scaled to their own lattices. They're at 0 K, with one defect in a small periodic cell. Each activation energy counts from the lowest state in its own cell, so a boundary that binds the mover can have a higher one than the crystal and still carry more. H, B, C, N and O were made to travel only as interstitials. This sort missed its lab check, of activation energies in metals. Differences between guests in one metal were off by 0.41 eV, or 148% of their measured size. Differences between metals' self-diffusion were off by 0.50 eV, or 54% of their measured size. Most guests' measurements are of the triple product, which includes segregation, and were compared with the route's top over the guest in the perfect crystal. The median of three of our higher-energy boundaries stood for a polycrystal. Each was taken in its easiest direction, though a real polycrystal needs the harder ones too."], "members": [{"member": "Σ11 (113)[1-10] symmetric tilt boundary", "r²SCAN": -1.2, "PBEsol": -1.33, "RPBE": -1.14}, {"member": "Σ5 (210)[001] symmetric tilt boundary", "r²SCAN": -2.04, "PBEsol": -2.28, "RPBE": -1.89}, {"member": "Σ5 (310)[001] symmetric tilt boundary", "r²SCAN": -2.27, "PBEsol": -2.59, "RPBE": -2.15}], "agreement": {"margin": 0.05, "all methods": {"on_each_member's_sign": {"agree": 3, "disagree": 0}, "on_each_pair's_order": {"agree": 3, "disagree": 0}}, "PBEsol against r²SCAN": {"on_each_member's_sign": {"agree": 3, "disagree": 0}, "on_each_pair's_order": {"agree": 3, "disagree": 0}, "mean_difference": -0.23, "mean_absolute_difference_as_percent_of_the_mean_size": 12.5, "mean_absolute_difference_in_changes_between_members_as_percent_of_their_mean_size": 17.8}, "RPBE against r²SCAN": {"on_each_member's_sign": {"agree": 3, "disagree": 0}, "on_each_pair's_order": {"agree": 3, "disagree": 0}, "mean_difference": 0.11, "mean_absolute_difference_as_percent_of_the_mean_size": 6.0, "mean_absolute_difference_in_changes_between_members_as_percent_of_their_mean_size": 8.4}}}]}